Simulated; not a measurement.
{"material": "P-42₁c Pd₄Se(100) on F-43m AlAs(110)", "family": "metals on semiconductors and insulators", "design": {"substrate": "AlAs", "film": "Pd4Se", "fit": 1}, "method": "One abrupt interface between two stoichiometric slabs in vacuum, at 0 K, with the film strained to the substrate. Indices are on the axes of each space group's standard setting. Each crystal was relaxed beforehand in r²SCAN+rVV10 in VASP. The learned potential PET-MAD ranked its faces and endings, and with D3 chose the arrangement, and but for magnetic metals and some other magnets set the film's thinning and inner displacements and each slab's far face, which DFT holds as they are. r²SCAN+rVV10 in our DFT code (PAW, 480 eV, dipole correction) relaxed up to 6 Å on each side of the interface, and the same atoms of each slab alone, for up to three pairs of endings. The values are those of the pair with the highest work of separation less the cost of its two cuts, which is the potential's less what the bare slabs gain in DFT. Band edges are those of the unstrained bulk crystals in HSE06, plus any spin–orbit shift from r²SCAN in VASP, lined up by the atoms' potentials in each slab's middle, and followed to the interface along any field there.", "check_against_measurements": {"summary": "The barriers were compared with published measurements on 249 pairs, whatever face was measured and with a pair's two barriers related by its measured gap, and were 0.45 eV off for electrons and 0.53 for holes (root mean square), with the largest misses on wide gaps. Their differences between two substrates under one metal beat predicting none, though for electrons only narrowly without the gaps of over 5 eV, but those between two metals on one substrate didn't: they were 0.44 eV off against 0.38, though 70% of those measured at 0.2 eV or more had the right sign. The works were compared with those of 62 pairs, mostly from liquid drops on ceramics or glass and then raised by 28% (the median by which the solid metals' calculated surface energies exceed their liquids' measured surface tensions), and were 0.76 J/m² too high on average, most of all on nitrides, SiC and diamond, and their differences were worse than predicting none (1.04 against 0.54 J/m²). The dipole is unchecked. Where two metals' barriers were calculated to differ by 0.65 eV or more, the measured difference was typically a third of that, so a ranking of metals is the calculation's, and may not hold in real contacts. The 25 electron barriers that were calculated at 0.6 eV or less, with 1.5 eV or more for holes, were 0.5 eV too low on average. About a fifth of the library was added after this comparison: most of its magnets, ordered alloys and semimetals, every crystal of over 24 atoms, and those with Pr, Nd or a noble gas. Eleven electron barriers with those metals, seven of them Cr's, were then 0.77 eV off, or 0.43 without Cr on BN, which was 2.2 eV too low. Three more were stopped unfinished.", "properties": {"electron barrier": {"bar": "missed, with an error in a change of substrate of 0.63 eV, against a bar of 0.40 and 1.31 for predicting no change", "least_change_taken_as_resolved": "0.65 eV"}, "hole barrier": {"bar": "missed, with an error in a change of substrate of 0.80 eV, against a bar of 0.40 and 1.71 for predicting no change", "least_change_taken_as_resolved": "0.8 eV"}}, "failed": {"a barrier's change between two metals on one substrate": "an error of 0.44 eV, against a bar of 0.40 and 0.38 for predicting no change", "work of separation": "an error in a change of 1.04 J/m², against a bar of 0.45 and 0.54 for predicting no change"}}, "known_limit": "Against measurements of liquid metals on crystals with a gap, this method's works of separation did worse than predicting no change. They are those of ideal, clean faces, and can be many times the measured ones, above all on diamond, SiC and nitrides. Our DFT code often warns that a k-mesh, which is shifted off Γ, lacks the crystal's symmetry. For 107 bulk crystals with that warning, the HSE06 gaps were within 0.1 eV of VASP's. Its effect on the slabs is untested.", "warnings": ["Nothing tests how far the two crystals would react in time, or whether this interface could be grown. Other faces, endings or oxygen contents can give very different values."], "caution": "Some of these results are doubtful; see the notes after them.", "substrate": {"formula": "AlAs", "space_group": "F-43m", "lattice_lengths_A": [5.667, 5.667, 5.667], "face": "(110)", "cells_in_the_ending": 1, "outer_planes_before_relaxing": "AlAs, AlAs at 2.0 Å", "on_the_relaxed_bare_face": "each element's outermost atom lies at a depth of 0.0 Å for As and 0.7 Å for Al", "hse06_gap_eV": 1.98, "r2scan_rvv10_gap_without_spin_orbit_coupling_eV": 1.76, "spin_orbit_coupling_included": true, "bare_ionisation_energy_eV": 5.74, "bare_electron_affinity_eV": 3.76}, "film": {"formula": "Pd4Se", "space_group": "P-42_1c", "lattice_lengths_A": [5.255, 5.255, 5.677], "face": "(100)", "cells_in_the_ending": 1, "outer_planes_before_relaxing": "Pd, Pd₂ at 0.6 Å, Pd at 1.3 Å, Se at 2.0 Å", "on_the_relaxed_bare_face": "each element's outermost atom lies at a depth of 0.0 Å for Pd and 0.9 Å for Se", "note": "The lattice lengths are the unstrained crystal's, and the bare levels the strained film's.", "bare_work_function_eV": 4.83}, "fit": "3 cells of Pd₄Se(100) on 4 of AlAs(110), with [001] along [001], in 90.8 Å² and 147 atoms; the film is strained by +1.7% and −0.2% in the plane and −0.7% along its normal", "values": {"electron_barrier_eV": 1.02, "hole_barrier_eV": 0.96, "work_of_separation_J_per_m2": 2.29, "shortest_distance_across_A": 2.37, "interface_dipole_eV": 0.05}, "standard_errors": {}, "definitions": {"electron_barrier_eV": "The substrate's conduction edge less the Fermi level.", "hole_barrier_eV": "The Fermi level less the substrate's valence edge.", "work_of_separation_J_per_m2": "The energy to part the interface into two relaxed slabs, with the film still strained.", "shortest_distance_across_A": "The shortest distance between an atom of the substrate and one of the film.", "interface_dipole_eV": "How far joining raises the film's levels against the substrate's, from where a common vacuum level puts them."}, "search": ["the learned potential PET-MAD, with D3's dispersion, relaxed 32 placings of 2 pairs of endings, and has a work of separation of 2.40 J/m² for this one", "AlAs ends, before relaxing and in one cell of its face, in AlAs, AlAs at 2.0 Å", "Pd₄Se ends, before relaxing and in one cell of its face, in Pd, Pd₂ at 0.6 Å, Pd at 1.3 Å, Se at 2.0 Å"], "other_endings": ["in the same DFT with Pd₄Se ending in Se, Pd at 0.7 Å, Pd₂ at 1.3 Å, Pd at 2.0 Å, which ranks 1.10 J/m² behind: electron barrier 1.28 eV, hole barrier 0.70 eV, dipole +0.12 eV and work of separation 1.28 J/m², with a bare work function of 5.17 eV for Pd₄Se and Pd–As nearest across (its joined cell's furthest atom, of Al, moved 0.31 Å)"], "bonding": "shortest distance across 2.37 Å (Pd–Al, the film's atom first); contacts within 1.17 times their covalent radii and 0.7 Å of both atoms' shortest: Pd–Al 15.4 per nm² at 2.37–2.84 Å, Pd–As 13.2 per nm² at 2.41–2.58 Å", "structure": {"cell_A": [[0.0, 5.667, 0.0], [-16.029, 0.0, 0.0], [0.0, 0.0, 43.2]], "symbols": "Al As Al As Al As Al As Al As Al As Al As Al As Al As Al As Al As Al As Al As Al As Al As Al As Al As Al As Al As Al As Al As Al As Al As Al As Al As Al As Al As Al As Al As Al As Al As Al As Al As Al As Al As Al As Se Pd Pd Pd Pd Se Pd Pd Pd Pd Se Pd Pd Pd Pd Se Pd Pd Pd Pd Se Pd Pd Pd Pd Se Pd Pd Pd Pd Se Pd Pd Pd Pd Se Pd Pd Pd Pd Se Pd Pd Pd Pd Se Pd Pd Pd Pd Se Pd Pd Pd Pd Se Pd Pd Pd Pd Se Pd Pd Pd Pd Se Pd Pd Pd Pd Se Pd Pd Pd Pd", "substrate_atoms": 72, "positions_from_the_learned_potential_A": [[-12.03, 5.24, 7.34], [-10.02, 4.08, 6.66], [-10.02, 2.85, 8.78], [-12.02, 1.43, 8.9], [-12.02, 5.65, 10.9], [-10.02, 4.22, 10.86], [-10.02, 2.83, 12.88], [-12.02, 1.42, 12.88], [-12.02, 0.0, 14.89], [-10.02, 4.25, 14.89], [-10.02, 2.83, 16.89], [-12.02, 1.42, 16.89], [-12.03, 5.67, 18.91], [-10.02, 4.28, 18.87], [-9.95, 2.86, 20.84], [-11.96, 1.45, 20.9], [-12.04, 0.74, 23.25], [-9.54, 3.78, 23.08], [-8.02, 5.24, 7.34], [-6.01, 4.08, 6.66], [-6.01, 2.85, 8.78], [-8.02, 1.43, 8.9], [-8.01, 5.65, 10.9], [-6.01, 4.22, 10.86], [-6.01, 2.83, 12.88], [-8.01, 1.42, 12.88], [-8.01, 0.0, 14.89], [-6.01, 4.25, 14.89], [-6.01, 2.83, 16.89], [-8.01, 1.42, 16.89], [-8.0, 5.64, 18.83], [-6.0, 4.27, 18.88], [-6.04, 2.85, 20.85], [-7.99, 1.39, 20.78], [-7.9, 0.25, 22.92], [-6.24, 4.0, 23.06], [-4.01, 5.24, 7.34], [-2.01, 4.08, 6.66], [-2.0, 2.85, 8.78], [-4.01, 1.43, 8.9], [-4.01, 5.65, 10.9], [-2.0, 4.22, 10.86], [-2.0, 2.83, 12.88], [-4.01, 1.42, 12.88], [-4.01, 0.0, 14.89], [-2.0, 4.25, 14.89], [-2.0, 2.83, 16.89], [-4.01, 1.42, 16.89], [-3.99, 5.64, 18.84], [-2.0, 4.23, 18.93], [-2.01, 2.82, 20.97], [-4.05, 1.45, 20.81], [-4.1, 0.18, 22.84], [-1.97, 4.32, 22.93], [-0.0, 5.24, 7.34], [-14.03, 4.08, 6.66], [-14.02, 2.85, 8.78], [-0.0, 1.43, 8.9], [-16.03, 5.65, 10.9], [-14.02, 4.22, 10.86], [-14.03, 2.83, 12.88], [0.0, 1.42, 12.88], [0.0, 0.0, 14.89], [-14.03, 4.25, 14.89], [-14.03, 2.83, 16.89], [-16.03, 1.42, 16.89], [-0.01, 5.66, 18.9], [-14.04, 4.25, 18.89], [-14.02, 2.77, 20.86], [-0.02, 1.42, 20.92], [-15.87, 0.43, 23.18], [-13.96, 4.49, 22.59], [-9.56, 1.66, 36.54], [-10.78, 3.6, 35.7], [-11.45, 0.79, 35.29], [-8.82, 5.48, 35.1], [-8.19, 2.6, 34.75], [-6.88, 4.52, 33.95], [-10.69, 2.56, 33.21], [-10.24, 5.37, 32.67], [-7.54, 0.81, 32.53], [-8.06, 3.6, 32.01], [-9.51, 1.65, 31.31], [-10.95, 3.6, 30.64], [-11.48, 0.77, 30.1], [-8.81, 5.36, 29.91], [-8.25, 2.53, 29.35], [-6.83, 4.52, 28.7], [-10.72, 2.6, 28.01], [-10.17, 5.44, 27.44], [-7.4, 0.81, 27.12], [-8.03, 3.75, 26.72], [-9.4, 1.79, 26.16], [-11.85, 3.96, 23.77], [-11.75, 1.84, 25.35], [-9.82, 0.09, 24.44], [-7.87, 2.39, 24.22], [-14.9, 1.66, 36.54], [-0.09, 3.6, 35.7], [-0.76, 0.79, 35.29], [-14.16, 5.48, 35.1], [-13.53, 2.6, 34.75], [-12.22, 4.52, 33.95], [-0.0, 2.56, 33.21], [-15.58, 5.37, 32.67], [-12.89, 0.81, 32.53], [-13.41, 3.6, 32.01], [-14.85, 1.65, 31.31], [-0.26, 3.6, 30.64], [-0.8, 0.77, 30.1], [-14.15, 5.36, 29.91], [-13.64, 2.59, 29.4], [-12.12, 4.47, 28.71], [-0.09, 2.53, 28.07], [-15.56, 5.23, 27.41], [-12.89, 0.73, 27.49], [-13.36, 3.62, 26.72], [-14.8, 1.66, 26.31], [-0.48, 4.37, 24.89], [-0.86, 1.58, 25.06], [-13.91, 5.57, 24.83], [-14.32, 2.59, 24.07], [-4.22, 1.66, 36.54], [-5.43, 3.6, 35.7], [-6.11, 0.79, 35.29], [-3.48, 5.48, 35.1], [-2.85, 2.6, 34.75], [-1.54, 4.52, 33.95], [-5.34, 2.56, 33.21], [-4.9, 5.37, 32.67], [-2.2, 0.81, 32.53], [-2.72, 3.6, 32.01], [-4.17, 1.65, 31.31], [-5.6, 3.6, 30.64], [-6.14, 0.77, 30.1], [-3.46, 5.36, 29.91], [-2.95, 2.54, 29.39], [-1.5, 4.45, 28.73], [-5.42, 2.53, 28.03], [-4.83, 5.22, 27.43], [-2.16, 0.69, 27.41], [-2.56, 3.4, 26.72], [-4.17, 1.56, 26.18], [-5.49, 3.42, 25.3], [-5.9, 0.43, 24.54], [-3.13, 5.34, 24.94], [-3.17, 2.4, 23.97]], "relaxed_positions_A": [[-12.03, 5.24, 7.34], [-10.02, 4.08, 6.66], [-10.02, 2.85, 8.78], [-12.02, 1.43, 8.9], [-12.02, 5.65, 10.9], [-10.02, 4.22, 10.86], [-10.02, 2.83, 12.88], [-12.02, 1.42, 12.88], [-12.02, 0.0, 14.89], [-10.02, 4.25, 14.89], [-10.02, 2.83, 16.89], [-12.02, 1.42, 16.89], [-12.01, 5.68, 18.92], [-10.01, 4.28, 18.87], [-9.93, 2.86, 20.85], [-11.95, 1.46, 20.93], [-12.06, 0.69, 23.28], [-9.57, 3.79, 23.1], [-8.02, 5.24, 7.34], [-6.01, 4.08, 6.66], [-6.01, 2.85, 8.78], [-8.02, 1.43, 8.9], [-8.01, 5.65, 10.9], [-6.01, 4.22, 10.86], [-6.01, 2.83, 12.88], [-8.01, 1.42, 12.88], [-8.01, 0.0, 14.89], [-6.01, 4.25, 14.89], [-6.01, 2.83, 16.89], [-8.01, 1.42, 16.89], [-7.99, 5.65, 18.84], [-5.99, 4.26, 18.88], [-6.02, 2.89, 20.89], [-7.96, 1.41, 20.79], [-7.93, 0.28, 22.96], [-6.3, 3.99, 23.14], [-4.01, 5.24, 7.34], [-2.01, 4.08, 6.66], [-2.0, 2.85, 8.78], [-4.01, 1.43, 8.9], [-4.01, 5.65, 10.9], [-2.0, 4.22, 10.86], [-2.0, 2.83, 12.88], [-4.01, 1.42, 12.88], [-4.01, 0.0, 14.89], [-2.0, 4.25, 14.89], [-2.0, 2.83, 16.89], [-4.01, 1.42, 16.89], [-3.99, 5.65, 18.85], [-1.99, 4.24, 18.91], [-2.0, 2.86, 20.95], [-4.03, 1.49, 20.78], [-3.99, 0.29, 22.86], [-1.99, 4.29, 22.97], [-0.0, 5.24, 7.34], [-14.03, 4.08, 6.66], [-14.02, 2.85, 8.78], [-0.0, 1.43, 8.9], [-16.03, 5.65, 10.9], [-14.02, 4.22, 10.86], [-14.03, 2.83, 12.88], [0.0, 1.42, 12.88], [0.0, 0.0, 14.89], [-14.03, 4.25, 14.89], [-14.03, 2.83, 16.89], [-16.03, 1.42, 16.89], [-0.01, 5.68, 18.91], [-14.02, 4.27, 18.88], [-14.0, 2.79, 20.84], [-0.01, 1.43, 20.93], [-15.94, 0.37, 23.17], [-14.03, 4.44, 22.65], [-9.57, 1.64, 36.58], [-10.79, 3.58, 35.74], [-11.46, 0.77, 35.33], [-8.83, 5.46, 35.14], [-8.2, 2.57, 34.79], [-6.89, 4.5, 33.99], [-10.7, 2.53, 33.25], [-10.25, 5.34, 32.72], [-7.56, 0.78, 32.57], [-8.08, 3.57, 32.05], [-9.52, 1.63, 31.35], [-10.96, 3.58, 30.68], [-11.49, 0.75, 30.14], [-8.82, 5.34, 29.95], [-8.26, 2.49, 29.39], [-6.85, 4.5, 28.74], [-10.75, 2.57, 28.05], [-10.15, 5.44, 27.51], [-7.4, 0.81, 27.12], [-8.05, 3.72, 26.79], [-9.44, 1.77, 26.2], [-11.9, 3.93, 23.8], [-11.78, 1.83, 25.38], [-9.85, 0.07, 24.48], [-7.89, 2.4, 24.28], [-14.91, 1.64, 36.58], [-0.1, 3.58, 35.74], [-0.78, 0.77, 35.33], [-14.17, 5.46, 35.14], [-13.54, 2.57, 34.79], [-12.24, 4.5, 33.99], [-0.01, 2.53, 33.25], [-15.59, 5.34, 32.72], [-12.9, 0.78, 32.57], [-13.42, 3.57, 32.05], [-14.87, 1.63, 31.35], [-0.27, 3.58, 30.68], [-0.81, 0.75, 30.14], [-14.16, 5.34, 29.95], [-13.63, 2.56, 29.44], [-12.13, 4.44, 28.75], [-0.1, 2.52, 28.12], [-15.57, 5.21, 27.49], [-12.89, 0.7, 27.53], [-13.39, 3.6, 26.75], [-14.82, 1.62, 26.38], [-0.48, 4.32, 24.96], [-0.87, 1.51, 25.1], [-13.94, 5.55, 24.87], [-14.35, 2.53, 24.11], [-4.23, 1.64, 36.58], [-5.45, 3.58, 35.74], [-6.12, 0.77, 35.33], [-3.49, 5.46, 35.14], [-2.86, 2.57, 34.79], [-1.55, 4.5, 33.99], [-5.36, 2.53, 33.25], [-4.91, 5.34, 32.72], [-2.21, 0.78, 32.57], [-2.73, 3.57, 32.05], [-4.18, 1.63, 31.35], [-5.62, 3.58, 30.68], [-6.15, 0.75, 30.14], [-3.48, 5.34, 29.95], [-2.95, 2.5, 29.44], [-1.52, 4.43, 28.79], [-5.42, 2.51, 28.09], [-4.85, 5.22, 27.49], [-2.17, 0.66, 27.44], [-2.57, 3.39, 26.8], [-4.17, 1.53, 26.24], [-5.52, 3.42, 25.37], [-5.85, 0.46, 24.51], [-3.16, 5.28, 24.97], [-3.18, 2.4, 24.09]], "largest_force_eV_per_A": 0.025}, "notes_on_the_results": {"warnings": ["The joined cell has rearranged, moving an atom of Pd in Pd₄Se by 1.9 Å, and another search could end elsewhere.", "Alone, the slab of Pd₄Se has rearranged, moving an atom of Se by 2.3 Å. Its bare levels are that slab's, and the work is measured against it."]}, "run_times": ["structure search with the learned potential PET-MAD and D3 (147 atoms): 396 s on 16 vCPUs (Intel Xeon).", "r²SCAN+rVV10 potentials and edges of a bulk crystal in our DFT code (2 atoms): 4 s on 16 vCPUs (AMD EPYC).", "HSE06 band edges of a bulk crystal in our DFT code (2 atoms): 6 s on 16 vCPUs (AMD EPYC).", "r²SCAN+rVV10 relaxation of a slab in our DFT code, 6 runs (72 to 147 atoms): 67 to 702 s each on 16 vCPUs (AMD EPYC).", "r²SCAN+rVV10 single point of a slab in our DFT code, 5 runs (72 to 147 atoms): 43 to 422 s each on 16 vCPUs (AMD EPYC, Intel Xeon)."]}